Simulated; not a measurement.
{"material": "Pmc2₁ AlGaN₂(010) [wurtzite (10-10)] on Pn-3m Cu₂O(111)", "family": "junctions of semiconductors and insulators", "design": {"substrate": "Cu2O", "film": "AlGaN2", "fit": 1}, "method": "One abrupt interface between two stoichiometric slabs in vacuum, at 0 K, with the film strained to the substrate. Indices are on the axes of each space group's standard setting. Each crystal was relaxed beforehand in r²SCAN+rVV10 in VASP. The learned potential PET-MAD ranked its faces and endings, and with D3 chose the arrangement, and but for magnetic metals and some other magnets set the film's thinning and inner displacements and each slab's far face, which DFT holds as they are. r²SCAN+rVV10 in our DFT code (PAW, 480 eV, dipole correction) relaxed up to 6 Å on each side of the interface, and the same atoms of each slab alone, for up to three pairs of endings. The values are those of the pair with the highest work of separation less the cost of its two cuts, which is the potential's less what the bare slabs gain in DFT. Band edges are those of the unstrained bulk crystals in HSE06, plus any spin–orbit shift from r²SCAN in VASP, lined up by the atoms' potentials in each slab's middle, and followed to the interface along any field there.", "check_against_measurements": {"summary": "The valence offsets were compared with published measurements on 103 pairs, whatever face was measured, and the conduction offsets on 40, many of them derived from measured gaps. They were 0.91 and 0.93 eV off (root mean square). Half of the valence offsets were within 0.38 eV, but 19 missed by over 1 eV, and the worst by 3.9 eV. Sorted afterwards, those with a face that is said to be made neutral by a partly filled plane, or with a warning of a field, did no better than predicting no change, and those with a gap of over 6 eV were about 1.2 eV off. The work and the dipole are unchecked. About a fifth of the library was added after this comparison: most of its magnets, ordered alloys and semimetals, every crystal of over 24 atoms, and those with Pr, Nd or a noble gas.", "properties": {"valence offset": {"bar": "missed, with a mean error in a change of 0.92 eV, against a bar of 0.35 and 1.76 for predicting no change", "least_change_taken_as_resolved": "0.95 eV"}, "conduction offset": {"bar": "missed, with a mean error in a change of 0.70 eV, against a bar of 0.35 and 1.42 for predicting no change", "least_change_taken_as_resolved": "0.95 eV"}}}, "warnings": ["Under this face, AlGaN₂'s ordered cell has planes with unlike shares of Ga and Al, where a random alloy's are alike. So its bare levels and the values belong to this ordering and ending, and needn't be the alloy's.", "AlGaN₂ is a small ordered cell, which stands for a crystal whose mixed atoms are usually disordered. Its gap and band edges may differ from a random one's by a few tenths of an eV.", "Nothing tests how far the two crystals would react in time, or whether this interface could be grown. Other faces, endings or oxygen contents can give very different values."], "substrate": {"formula": "Cu2O", "space_group": "Pn-3m", "lattice_lengths_A": [4.24, 4.24, 4.24], "face": "(111)", "cells_in_the_ending": 1, "outer_planes_before_relaxing": "O, Cu₄ at 0.6 Å, O at 1.2 Å, O at 2.4 Å", "on_the_relaxed_bare_face": "each element's outermost atom lies at a depth of 0.0 Å for O and 0.6 Å for Cu", "hse06_gap_eV": 1.95, "r2scan_rvv10_gap_without_spin_orbit_coupling_eV": 0.79, "spin_orbit_coupling_included": true, "bare_ionisation_energy_eV": 5.73, "bare_electron_affinity_eV": 3.78}, "film": {"formula": "AlGaN2", "space_group": "Pmc2_1", "lattice_lengths_A": [3.141, 5.435, 5.088], "face": "(010)", "cells_in_the_ending": 1, "outer_planes_before_relaxing": "GaN, AlN at 0.9 Å, AlN at 2.7 Å", "on_the_relaxed_bare_face": "each element's outermost atom lies at a depth of 0.0 Å for N, 0.2 Å for Ga and 0.8 Å for Al", "note": "The lattice lengths are the unstrained crystal's, and the bare levels the strained film's.", "hse06_gap_eV": 4.39, "r2scan_rvv10_gap_without_spin_orbit_coupling_eV": 3.55, "spin_orbit_coupling_included": true, "bare_ionisation_energy_eV": 6.89, "bare_electron_affinity_eV": 2.5}, "fit": "2 cells of AlGaN₂(010) on 1 of Cu₂O(111), with [101] along [10-1], in 31.1 Å² and 118 atoms; the film is strained by +2.1% and −4.6% in the plane and +1.1% along its normal", "values": {"valence_offset_eV": -1.13, "conduction_offset_eV": 1.3, "work_of_separation_J_per_m2": 2.38, "shortest_distance_across_A": 1.89, "interface_dipole_eV": 0.03, "alignment": "straddling (type I), with the lower conduction edge in Cu₂O and the higher valence edge in Cu₂O"}, "standard_errors": {}, "definitions": {"valence_offset_eV": "The film's valence edge less the substrate's.", "conduction_offset_eV": "The film's conduction edge less the substrate's.", "work_of_separation_J_per_m2": "The energy to part the interface into two relaxed slabs, with the film still strained.", "shortest_distance_across_A": "The shortest distance between an atom of the substrate and one of the film.", "interface_dipole_eV": "How far joining raises the film's levels against the substrate's, from where a common vacuum level puts them."}, "search": ["the learned potential PET-MAD, with D3's dispersion, relaxed 32 placings, and has a work of separation of 2.49 J/m² for this one", "Cu₂O ends, before relaxing and in one cell of its face, in O, Cu₄ at 0.6 Å, O at 1.2 Å, O at 2.4 Å", "AlGaN₂ ends, before relaxing and in one cell of its face, in GaN, AlN at 0.9 Å, AlN at 2.7 Å", "AlGaN₂'s indices are on its ordered cell's axes, and its (010) is the (10-10) face of its parent wurtzite"], "other_endings": [], "bonding": "shortest distance across 1.89 Å (Ga–O, the film's atom first); contacts within 1.17 times their covalent radii and 0.7 Å of both atoms' shortest: Ga–O 3.2 per nm² at 1.89 Å, N–Cu 6.4 per nm² at 1.90–2.12 Å, Ga–Cu 6.4 per nm² at 2.88–2.89 Å", "structure": {"cell_A": [[5.996, 0.0, 0.0], [-2.998, 5.193, 0.0], [0.0, 0.0, 56.0]], "symbols": "O Cu Cu Cu Cu O O Cu Cu Cu Cu O O Cu Cu Cu Cu O O Cu Cu Cu Cu O O Cu Cu Cu Cu O O Cu Cu Cu Cu O O Cu Cu Cu Cu O O Cu Cu Cu Cu O O Cu Cu Cu Cu O Ga N Al N N Al N Ga Ga N Al N N Al N Ga Ga N Al N N Al N Ga Ga N Al N N Al N Ga Ga N Al N N Al N Ga Ga N Al N N Al N Ga Ga N Al N N Al N Ga Ga N Al N N Al N Ga", "substrate_atoms": 54, "positions_from_the_learned_potential_A": [[3.0, 1.24, 6.87], [0.07, 2.38, 7.75], [4.49, 0.47, 7.54], [1.52, 0.44, 7.52], [2.97, 2.92, 7.53], [3.0, 4.71, 8.02], [-0.02, 3.45, 9.31], [3.0, 4.97, 9.86], [1.47, 2.62, 9.98], [-1.5, 2.6, 9.98], [-0.01, 5.18, 9.89], [2.99, 1.71, 10.5], [0.0, 0.0, 11.7], [3.0, 1.73, 12.31], [-1.5, 4.33, 12.31], [1.5, 4.33, 12.31], [-0.0, 1.73, 12.31], [-0.0, 3.46, 12.92], [3.0, 1.73, 14.14], [-0.0, 3.46, 14.76], [4.5, 0.87, 14.76], [1.5, 0.87, 14.76], [3.0, 3.46, 14.76], [0.0, 0.0, 15.37], [0.0, 3.46, 16.59], [0.0, 0.0, 17.2], [1.5, 2.6, 17.2], [-1.5, 2.6, 17.2], [3.0, -0.0, 17.2], [3.0, 1.73, 17.82], [0.0, 0.0, 19.04], [3.0, 1.73, 19.65], [-1.5, 4.33, 19.65], [1.5, 4.33, 19.65], [0.0, 1.73, 19.65], [0.0, 3.46, 20.26], [3.0, 1.73, 21.49], [0.0, 3.46, 22.1], [4.5, 0.87, 22.1], [1.5, 0.87, 22.1], [3.0, 3.46, 22.1], [6.0, 0.0, 22.65], [-0.0, 3.45, 23.94], [-2.94, 5.15, 24.45], [1.53, 2.57, 24.54], [4.49, 2.58, 24.59], [3.0, 0.0, 24.59], [3.0, 1.72, 25.3], [-2.92, 5.14, 26.25], [2.85, 1.81, 27.18], [-1.46, 4.29, 27.1], [1.5, 4.32, 26.65], [-0.02, 1.71, 26.66], [0.14, 3.37, 27.42], [3.16, 1.63, 48.89], [4.71, 0.74, 49.13], [1.49, 4.33, 48.32], [3.13, 3.38, 48.19], [0.9, 4.67, 46.49], [2.26, 0.42, 46.39], [-2.05, 4.64, 45.52], [5.23, 0.44, 45.51], [3.0, 1.73, 43.68], [4.7, 0.75, 43.67], [1.5, 4.32, 42.75], [3.14, 3.37, 42.69], [0.9, 4.66, 41.0], [2.25, 0.43, 40.95], [-2.04, 4.64, 40.03], [5.25, 0.43, 40.01], [3.0, 1.73, 38.19], [4.7, 0.75, 38.17], [1.5, 4.32, 37.26], [3.14, 3.37, 37.2], [0.9, 4.66, 35.51], [2.25, 0.43, 35.45], [-2.04, 4.64, 34.54], [5.25, 0.43, 34.52], [3.0, 1.73, 32.71], [4.7, 0.74, 32.69], [1.51, 4.31, 31.8], [3.14, 3.37, 31.71], [0.89, 4.68, 30.03], [2.25, 0.43, 29.93], [-2.05, 4.64, 29.08], [5.35, 0.37, 29.23], [-1.33, 4.22, 48.89], [0.21, 3.34, 49.13], [-0.01, 1.73, 48.32], [1.63, 0.78, 48.19], [-0.6, 2.07, 46.49], [3.76, 3.02, 46.39], [2.44, 2.04, 45.52], [0.74, 3.03, 45.51], [-1.5, 4.32, 43.68], [0.21, 3.34, 43.67], [0.0, 1.73, 42.75], [1.64, 0.77, 42.69], [-0.6, 2.07, 41.0], [3.75, 3.02, 40.95], [2.46, 2.04, 40.03], [0.75, 3.02, 40.01], [-1.5, 4.32, 38.19], [0.21, 3.34, 38.17], [0.0, 1.73, 37.26], [1.64, 0.77, 37.2], [-0.6, 2.07, 35.51], [3.75, 3.02, 35.45], [2.46, 2.04, 34.54], [0.75, 3.02, 34.52], [-1.51, 4.33, 32.7], [0.2, 3.34, 32.68], [0.01, 1.72, 31.81], [1.65, 0.78, 31.7], [-0.61, 2.08, 30.03], [3.75, 3.02, 29.94], [2.47, 2.03, 29.02], [0.81, 2.99, 29.16]], "relaxed_positions_A": [[3.0, 1.24, 6.87], [0.07, 2.38, 7.75], [4.49, 0.47, 7.54], [1.52, 0.44, 7.52], [2.97, 2.92, 7.53], [3.0, 4.71, 8.02], [-0.02, 3.45, 9.31], [3.0, 4.97, 9.86], [1.47, 2.62, 9.98], [-1.5, 2.6, 9.98], [-0.01, 5.18, 9.89], [2.99, 1.71, 10.5], [0.0, 0.0, 11.7], [3.0, 1.73, 12.31], [-1.5, 4.33, 12.31], [1.5, 4.33, 12.31], [0.0, 1.73, 12.31], [0.0, 3.46, 12.92], [3.0, 1.73, 14.14], [0.0, 3.46, 14.76], [4.5, 0.87, 14.76], [1.5, 0.87, 14.76], [3.0, 3.46, 14.76], [0.0, 0.0, 15.37], [0.0, 3.46, 16.59], [0.0, 0.0, 17.2], [1.5, 2.6, 17.2], [-1.5, 2.6, 17.2], [3.0, 0.0, 17.2], [3.0, 1.73, 17.82], [0.0, 0.0, 19.04], [3.0, 1.73, 19.65], [-1.5, 4.33, 19.65], [1.5, 4.33, 19.65], [0.0, 1.73, 19.65], [0.0, 3.46, 20.26], [3.0, 1.73, 21.49], [0.0, 3.46, 22.1], [4.5, 0.87, 22.1], [1.5, 0.87, 22.1], [3.0, 3.46, 22.1], [6.0, 0.0, 22.64], [-0.0, 3.46, 23.94], [-2.96, 5.17, 24.44], [1.52, 2.58, 24.57], [4.48, 2.6, 24.61], [2.98, 0.0, 24.62], [3.0, 1.72, 25.31], [-2.9, 5.13, 26.24], [2.85, 1.81, 27.2], [-1.44, 4.29, 27.1], [1.51, 4.36, 26.69], [-0.03, 1.69, 26.69], [0.17, 3.35, 27.44], [3.18, 1.62, 48.92], [4.72, 0.73, 49.16], [1.51, 4.32, 48.34], [3.15, 3.37, 48.22], [0.91, 4.66, 46.52], [2.27, 0.41, 46.42], [-2.04, 4.63, 45.54], [5.25, 0.43, 45.54], [3.01, 1.72, 43.71], [4.72, 0.74, 43.69], [1.52, 4.32, 42.77], [3.16, 3.36, 42.72], [0.91, 4.66, 41.03], [2.27, 0.42, 40.97], [-2.03, 4.63, 40.06], [5.26, 0.42, 40.04], [3.01, 1.72, 38.21], [4.72, 0.74, 38.2], [1.52, 4.32, 37.28], [3.16, 3.36, 37.23], [0.91, 4.66, 35.53], [2.27, 0.42, 35.48], [-2.03, 4.63, 34.56], [5.26, 0.42, 34.54], [3.01, 1.72, 32.72], [4.71, 0.74, 32.72], [1.52, 4.32, 31.81], [3.15, 3.36, 31.73], [0.9, 4.68, 30.06], [2.24, 0.42, 29.94], [-2.06, 4.64, 29.1], [5.33, 0.38, 29.17], [-1.32, 4.22, 48.92], [0.23, 3.33, 49.16], [0.01, 1.72, 48.34], [1.65, 0.77, 48.22], [-0.59, 2.07, 46.52], [3.77, 3.01, 46.42], [2.46, 2.04, 45.54], [0.75, 3.02, 45.54], [-1.49, 4.31, 43.71], [0.22, 3.33, 43.69], [0.02, 1.72, 42.77], [1.66, 0.76, 42.72], [-0.59, 2.06, 41.03], [3.76, 3.02, 40.97], [2.47, 2.03, 40.06], [0.76, 3.01, 40.04], [-1.49, 4.31, 38.21], [0.22, 3.33, 38.2], [0.02, 1.72, 37.28], [1.66, 0.76, 37.23], [-0.59, 2.06, 35.53], [3.76, 3.02, 35.48], [2.47, 2.03, 34.56], [0.76, 3.01, 34.54], [-1.49, 4.32, 32.71], [0.21, 3.33, 32.71], [0.01, 1.71, 31.81], [1.66, 0.78, 31.73], [-0.61, 2.07, 30.06], [3.75, 3.03, 29.94], [2.47, 2.03, 29.05], [0.81, 2.99, 29.18]], "largest_force_eV_per_A": 0.046}, "run_times": ["structure search with the learned potential PET-MAD and D3 (118 atoms): 184 s on 16 vCPUs (AMD EPYC).", "r²SCAN+rVV10 potentials and edges of a bulk crystal in our DFT code, 2 runs (6 to 8 atoms): 5 to 6 s each on 16 vCPUs (AMD EPYC).", "HSE06 band edges of a bulk crystal in our DFT code, 2 runs (6 to 8 atoms): 7 to 9 s each on 16 vCPUs (AMD EPYC).", "r²SCAN+rVV10 relaxation of a slab in our DFT code, 3 runs (54 to 118 atoms): 72 to 866 s each on 16 vCPUs (AMD EPYC, Intel Xeon).", "r²SCAN+rVV10 single point of a slab in our DFT code, 3 runs (54 to 118 atoms): 21 to 163 s each on 16 vCPUs (AMD EPYC)."]}